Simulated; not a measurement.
{"series": "Adsorption of the hydrides of Si, P, S and Cl on amorphous SiO₂ with 4.1 F per nm², beyond DFT", "what_changes": "the element", "about": "These values are gathered from the members' own records, and the series may have further members that aren't given here. A pair of members is compared in the methods that have both. The methods disagree on it if two put it in opposite orders, each by more than any stated margin, and it's otherwise too close to tell if one is within that margin. Signs are counted likewise. A percentage is null where the mean size is within the margin. Agreement between methods doesn't show that they're right.", "quantities": [{"quantity": "adsorption energy, in eV", "methods_and_checks": ["Plane-wave PAW DFT, with one adsorbate in a periodic slab's cell. A learned potential proposed the poses, r²SCAN+rVV10 relaxed the best, and the other functionals took its lowest structure, which they relaxed again on metals and left as it was elsewhere, so another form may be lower in them. Each value is for the lowest structure found in which the adsorbate stays whole, counted from the clean slab and the free adsorbate, and is negative for binding. A member that reacted in every start, or in effect in its lowest structure, is missing. Reactions weren't searched for and no barrier was calculated, so a member with no remark on a lower product may be only metastable too. Members can also differ in their cell, as each one's coverage shows, and unlike surfaces in their slab's thickness and in how fully they're ended. The methods beyond DFT are single points on r²SCAN+rVV10's structures. The RPA takes the whole slab and PBEsol's orbitals, and rSE adds renormalised single excitations. A CCSD(T)-corrected value is RPA+rSE's on the slab, or failing that r²SCAN+rVV10's, plus CCSD(T)'s difference from it on a capped cluster."], "members": [{"member": "SiH4", "note": "0.7 per nm²; no bond to the surface, reaching below the outermost atoms; counted from a metastable form of the clean slab; in r²SCAN+rVV10 its class is unchecked against measurements; in CCSD(T) its class is unchecked against measurements", "CCSD(T)-corrected": -0.23, "RPA+rSE": -0.25, "RPA": -0.18, "r²SCAN+rVV10": -0.27, "rev-vdW-DF2": -0.26, "RPBE-D3": -0.26, "HSE06-D3": -0.37, "ωB97M-V": -0.31}, {"member": "H2S", "note": "0.7 per nm²; no bond to the surface, reaching below the outermost atoms; counted from a metastable form of the clean slab; in r²SCAN+rVV10 its class is unchecked against measurements; in CCSD(T) its class is unchecked against measurements", "CCSD(T)-corrected": -0.25, "RPA+rSE": -0.26, "RPA": -0.19, "r²SCAN+rVV10": -0.29, "rev-vdW-DF2": -0.26, "RPBE-D3": -0.27, "HSE06-D3": -0.35, "ωB97M-V": -0.31}, {"member": "HCl", "note": "0.7 per nm²; hydrogen-bonded, reaching below the outermost atoms; counted from a metastable form of the clean slab; in r²SCAN+rVV10 its class is unchecked against measurements; in CCSD(T) its class is unchecked against measurements", "CCSD(T)-corrected": -0.24, "RPA+rSE": -0.25, "RPA": -0.19, "r²SCAN+rVV10": -0.28, "rev-vdW-DF2": -0.26, "RPBE-D3": -0.26, "HSE06-D3": -0.31, "ωB97M-V": -0.28}], "agreement": {"margin": 0.05, "all methods": {"on_each_member's_sign": {"agree": 3, "disagree": 0}, "on_each_pair's_order": {"agree": 0, "disagree": 0, "too_close_to_tell": 3}}, "RPA+rSE against CCSD(T)-corrected": {"on_each_member's_sign": {"agree": 3, "disagree": 0}, "on_each_pair's_order": {"agree": 0, "disagree": 0, "too_close_to_tell": 3}, "mean_difference": -0.0133, "mean_absolute_difference_as_percent_of_the_mean_size": 5.6, "mean_absolute_difference_in_changes_between_members_as_percent_of_their_mean_size": null}, "RPA against CCSD(T)-corrected": {"on_each_member's_sign": {"agree": 3, "disagree": 0}, "on_each_pair's_order": {"agree": 0, "disagree": 0, "too_close_to_tell": 3}, "mean_difference": 0.0533, "mean_absolute_difference_as_percent_of_the_mean_size": 22.2, "mean_absolute_difference_in_changes_between_members_as_percent_of_their_mean_size": null}, "r²SCAN+rVV10 against CCSD(T)-corrected": {"on_each_member's_sign": {"agree": 3, "disagree": 0}, "on_each_pair's_order": {"agree": 0, "disagree": 0, "too_close_to_tell": 3}, "mean_difference": -0.04, "mean_absolute_difference_as_percent_of_the_mean_size": 16.7, "mean_absolute_difference_in_changes_between_members_as_percent_of_their_mean_size": null}, "rev-vdW-DF2 against CCSD(T)-corrected": {"on_each_member's_sign": {"agree": 3, "disagree": 0}, "on_each_pair's_order": {"agree": 0, "disagree": 0, "too_close_to_tell": 3}, "mean_difference": -0.02, "mean_absolute_difference_as_percent_of_the_mean_size": 8.3, "mean_absolute_difference_in_changes_between_members_as_percent_of_their_mean_size": null}, "RPBE-D3 against CCSD(T)-corrected": {"on_each_member's_sign": {"agree": 3, "disagree": 0}, "on_each_pair's_order": {"agree": 0, "disagree": 0, "too_close_to_tell": 3}, "mean_difference": -0.0233, "mean_absolute_difference_as_percent_of_the_mean_size": 9.7, "mean_absolute_difference_in_changes_between_members_as_percent_of_their_mean_size": null}, "HSE06-D3 against CCSD(T)-corrected": {"on_each_member's_sign": {"agree": 3, "disagree": 0}, "on_each_pair's_order": {"agree": 0, "disagree": 0, "too_close_to_tell": 3}, "mean_difference": -0.103, "mean_absolute_difference_as_percent_of_the_mean_size": 43.1, "mean_absolute_difference_in_changes_between_members_as_percent_of_their_mean_size": null}, "ωB97M-V against CCSD(T)-corrected": {"on_each_member's_sign": {"agree": 3, "disagree": 0}, "on_each_pair's_order": {"agree": 0, "disagree": 0, "too_close_to_tell": 3}, "mean_difference": -0.06, "mean_absolute_difference_as_percent_of_the_mean_size": 25.0, "mean_absolute_difference_in_changes_between_members_as_percent_of_their_mean_size": null}}}]}